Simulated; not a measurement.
{"material": "Pm-3m ThRh₃(100) on F-43m ScPtSb(100)", "family": "metals on semiconductors and insulators", "design": {"substrate": "ScPtSb", "film": "ThRh3", "fit": 1}, "method": "One abrupt interface between two stoichiometric slabs in vacuum, at 0 K, with the film strained to the substrate. Indices are on the axes of each space group's standard setting. Each crystal was relaxed beforehand in r²SCAN+rVV10 in VASP. The learned potential PET-MAD ranked its faces and endings, and with D3 chose the arrangement, and but for magnetic metals and some other magnets set the film's thinning and inner displacements and each slab's far face, which DFT holds as they are. r²SCAN+rVV10 in our DFT code (PAW, 480 eV, dipole correction) relaxed up to 6 Å on each side of the interface, and the same atoms of each slab alone, for up to three pairs of endings. The values are those of the pair with the highest work of separation less the cost of its two cuts, which is the potential's less what the bare slabs gain in DFT. That pair's bare film is then compared, by its shape, with a table, made once beforehand, of the substrates that this library's calculations relaxed for the same cut of its face. Here the most like of them lies clearly above the lowest in a cell that tiles this one, of those with no more paired anions. So the film is also started from that lowest slab, strained to fit, and relaxed and run in the same way as the search's. It ends 0.21 J/m² lower, so the work of separation, the film's bare levels and the dipole are that film's. Band edges are those of the unstrained bulk crystals in HSE06, plus any spin–orbit shift, lined up by the atoms' potentials in each slab's middle, and followed to the interface along any field there. The spin–orbit shifts of ScPtSb are from r²SCAN in VASP.", "check_against_measurements": {"summary": "The barriers were compared with published measurements on 249 pairs, whatever face was measured and with a pair's two barriers related by its measured gap, and were 0.45 eV off for electrons and 0.53 for holes (root mean square), with the largest misses on wide gaps. Their differences between two substrates under one metal beat predicting none, though for electrons only narrowly without the gaps of over 5 eV, but those between two metals on one substrate didn't: they were 0.44 eV off against 0.38, though 70% of those measured at 0.2 eV or more had the right sign. The works were compared with those of 62 pairs, mostly from liquid drops on ceramics or glass and then raised by 28% (the median by which the solid metals' calculated surface energies exceed their liquids' measured surface tensions), and were 0.76 J/m² too high on average, most of all on nitrides, SiC and diamond, and their differences were worse than predicting none (1.04 against 0.54 J/m²). The dipole is unchecked. Where two metals' barriers were calculated to differ by 0.65 eV or more, the measured difference was typically a third of that, so a ranking of metals is the calculation's, and may not hold in real contacts. The 25 electron barriers that were calculated at 0.6 eV or less, with 1.5 eV or more for holes, were 0.5 eV too low on average. About a fifth of the library was added after this comparison: most of its magnets, ordered alloys and semimetals, every crystal of over 24 atoms, and those with Pr, Nd or a noble gas. Eleven electron barriers with those metals, seven of them Cr's, were then 0.77 eV off, or 0.43 without Cr on BN, which was 2.2 eV too low. Three more were stopped unfinished.", "properties": {"electron barrier": {"bar": "missed, with an error in a change of substrate of 0.63 eV, against a bar of 0.40 and 1.31 for predicting no change", "least_change_taken_as_resolved": "0.65 eV"}, "hole barrier": {"bar": "missed, with an error in a change of substrate of 0.80 eV, against a bar of 0.40 and 1.71 for predicting no change", "least_change_taken_as_resolved": "0.8 eV"}}, "failed": {"a barrier's change between two metals on one substrate": "an error of 0.44 eV, against a bar of 0.40 and 0.38 for predicting no change", "work of separation": "an error in a change of 1.04 J/m², against a bar of 0.45 and 0.54 for predicting no change"}}, "known_limit": "Against measurements of liquid metals on crystals with a gap, this method's works of separation did worse than predicting no change. They are those of ideal, clean faces, and can be many times the measured ones, above all on diamond, SiC and nitrides. Our DFT code often warns that a k-mesh, which is shifted off Γ, lacks the crystal's symmetry. For 107 bulk crystals with that warning, the HSE06 gaps were within 0.1 eV of VASP's. Its effect on the slabs is untested.", "warnings": ["Nothing tests how far the two crystals would react in time, or whether this interface could be grown. Other faces, endings or oxygen contents can give very different values."], "caution": "Some of these results are doubtful; see the notes after them.", "substrate": {"formula": "ScPtSb", "space_group": "F-43m", "lattice_lengths_A": [6.338, 6.338, 6.338], "face": "(100)", "cells_in_the_ending": 2, "outer_planes_before_relaxing": "Pt, Sc₂Sb₂ at 1.6 Å", "on_the_relaxed_bare_face": "each element's outermost atom lies at a depth of 0.0 Å for Pt, 1.0 Å for Sb and 1.2 Å for Sc", "hse06_gap_eV": 0.78, "r2scan_rvv10_gap_without_spin_orbit_coupling_eV": 0.75, "spin_orbit_coupling_included": true, "bare_ionisation_energy_eV": 3.99, "bare_electron_affinity_eV": 3.22}, "film": {"formula": "ThRh3", "space_group": "Pm-3m", "lattice_lengths_A": [4.095, 4.095, 4.095], "face": "(100)", "cells_in_the_ending": 1, "outer_planes_before_relaxing": "Rh₂, ThRh at 2.0 Å", "on_the_relaxed_bare_face": "each element's outermost atom lies at a depth of 0.0 Å for Rh and 2.0 Å for Th", "note": "The lattice lengths are the unstrained crystal's, and the bare levels the strained film's.", "bare_work_function_eV": 4.98}, "fit": "5 cells of ThRh₃(100) on 4 of ScPtSb(100), with [02-1] along [01-1], in 80.4 Å² and 144 atoms; the film is strained by −2.1% and −2.1% in the plane and +2.1% along its normal", "values": {"electron_barrier_eV": 0.95, "hole_barrier_eV": -0.18, "work_of_separation_J_per_m2": 3.17, "shortest_distance_across_A": 2.54, "interface_dipole_eV": 0.81}, "standard_errors": {"electron_barrier_eV": 0.2, "hole_barrier_eV": 0.2, "interface_dipole_eV": 0.2}, "definitions": {"electron_barrier_eV": "The substrate's conduction edge less the Fermi level.", "hole_barrier_eV": "The Fermi level less the substrate's valence edge.", "work_of_separation_J_per_m2": "The energy to part the interface into two relaxed slabs, with the film still strained.", "shortest_distance_across_A": "The shortest distance between an atom of the substrate and one of the film.", "interface_dipole_eV": "How far joining raises the film's levels against the substrate's, from where a common vacuum level puts them.", "standard_errors": "Rough allowances for tied endings, a field in a slab, charge in r²SCAN's bands or a semimetal's gap on the k-mesh. They aren't statistical, and leave out the method's own error."}, "search": ["the learned potential PET-MAD, with D3's dispersion, relaxed 32 placings of 2 pairs of endings, and has a work of separation of 3.72 J/m² for this one, against its own bare slabs", "ScPtSb(100) is made neutral by a partly filled outer plane, and ends, before relaxing and in 2 cells of its face, in Pt, Sc₂Sb₂ at 1.6 Å", "ThRh₃ ends, before relaxing and in one cell of its face, in Rh₂, ThRh at 2.0 Å"], "other_endings": [], "bonding": "shortest distance across 2.54 Å (Rh–Sc, the film's atom first); contacts within 1.17 times their covalent radii and 0.7 Å of both atoms' shortest: Rh–Sc 10.0 per nm² at 2.54–2.81 Å, Rh–Sb 12.4 per nm² at 2.60–2.96 Å, Rh–Pt 12.4 per nm² at 2.61–3.08 Å", "structure": {"cell_A": [[0.0, 8.964, 0.0], [-8.964, 0.0, 0.0], [0.0, 0.0, 46.08]], "symbols": "Pt Sc Sb Sc Sb Pt Pt Sc Sb Sc Sb Pt Pt Sc Sb Sc Sb Pt Pt Sc Sb Sc Sb Pt Pt Sc Sb Sc Sb Pt Pt Sc Sb Sc Sb Pt Pt Sc Sb Sc Sb Pt Pt Sc Sb Sc Sb Pt Pt Sc Sb Sc Sb Pt Pt Sc Sb Sc Sb Pt Pt Sc Sb Sc Sb Pt Pt Sc Sb Sc Sb Pt Pt Sc Sb Sc Sb Pt Pt Sc Sb Sc Sb Pt Th Rh Rh Rh Th Rh Rh Rh Th Rh Rh Rh Th Rh Rh Rh Th Rh Rh Rh Th Rh Rh Rh Th Rh Rh Rh Th Rh Rh Rh Th Rh Rh Rh Th Rh Rh Rh Th Rh Rh Rh Th Rh Rh Rh Th Rh Rh Rh Th Rh Rh Rh Th Rh Rh Rh", "substrate_atoms": 84, "positions_from_the_learned_potential_A": [[-2.24, 4.48, 6.53], [-4.51, 4.48, 7.71], [-6.72, 6.55, 7.53], [-8.93, 4.48, 7.71], [-6.72, 2.42, 7.53], [-8.96, 6.72, 9.23], [-8.96, 2.24, 9.23], [-6.72, 2.25, 10.79], [-0.0, 4.48, 10.81], [-2.24, 2.24, 10.79], [-8.96, 0.0, 10.81], [-2.24, 4.48, 12.38], [-6.72, 4.48, 12.38], [-4.48, 4.48, 13.96], [-2.24, 2.24, 13.96], [0.0, 4.48, 13.96], [-6.72, 2.24, 13.96], [0.0, 6.72, 15.55], [0.0, 2.24, 15.55], [-2.24, 6.72, 17.13], [0.0, 4.48, 17.13], [-2.24, 2.24, 17.13], [0.0, 0.0, 17.13], [-2.24, 4.48, 18.72], [-6.72, 4.48, 18.72], [-4.48, 4.48, 20.3], [-2.24, 2.24, 20.3], [0.0, 4.48, 20.3], [-6.72, 2.24, 20.3], [0.0, 6.72, 21.89], [0.0, 2.24, 21.89], [-2.23, 6.73, 23.46], [-0.01, 4.48, 23.47], [-2.23, 2.26, 23.46], [-8.96, 0.0, 23.46], [-2.2, 4.51, 25.04], [-6.77, 4.44, 25.01], [-0.09, 8.93, 26.87], [-2.11, 2.29, 26.64], [-8.9, 4.4, 26.93], [-6.66, 2.2, 26.61], [-8.67, 2.02, 28.47], [-6.72, 8.96, 6.53], [-0.03, 0.0, 7.71], [-2.24, 2.06, 7.53], [-4.45, 0.0, 7.71], [-2.24, 6.9, 7.53], [-4.48, 2.24, 9.23], [-4.48, 6.72, 9.23], [-2.24, 6.73, 10.79], [-4.48, 0.0, 10.81], [-6.72, 6.72, 10.79], [-4.48, 4.48, 10.81], [-6.72, 0.0, 12.38], [-2.24, 0.0, 12.38], [0.0, 0.0, 13.96], [-6.72, 6.72, 13.96], [-4.48, 0.0, 13.96], [-2.24, 6.72, 13.96], [-4.48, 2.24, 15.55], [-4.48, 6.72, 15.55], [-6.72, 2.24, 17.13], [-4.48, 0.0, 17.13], [-6.72, 6.72, 17.13], [-4.48, 4.48, 17.13], [-6.72, 0.0, 18.72], [-2.24, 0.0, 18.72], [0.0, 0.0, 20.3], [-6.72, 6.72, 20.3], [-4.48, 0.0, 20.3], [-2.24, 6.72, 20.3], [-4.48, 2.24, 21.89], [-4.48, 6.72, 21.89], [-6.73, 2.23, 23.45], [-4.48, 8.96, 23.47], [-6.74, 6.72, 23.45], [-4.48, 4.48, 23.48], [-6.77, 0.01, 25.04], [-2.2, 0.0, 25.01], [-4.53, 4.51, 26.57], [-6.99, 6.71, 26.56], [-4.4, 0.14, 26.51], [-2.25, 6.7, 26.64], [-4.71, 6.9, 27.76], [-6.54, 1.33, 39.55], [-3.85, 0.43, 39.34], [-4.75, 2.22, 37.43], [-5.65, 8.5, 37.43], [-6.54, 1.33, 35.34], [-3.85, 0.43, 35.32], [-4.78, 2.22, 33.26], [-5.66, 8.5, 33.26], [-6.6, 1.37, 31.1], [-3.72, 0.39, 31.45], [-4.31, 2.4, 27.98], [-4.79, 0.24, 29.18], [-2.95, 3.12, 39.55], [-0.26, 2.22, 39.34], [-1.16, 4.01, 37.43], [-2.06, 1.33, 37.43], [-2.96, 3.12, 35.34], [-0.27, 2.22, 35.32], [-1.17, 4.01, 33.25], [-2.03, 1.34, 33.3], [-3.08, 3.06, 31.17], [-0.36, 2.23, 31.15], [-1.55, 3.99, 28.97], [-2.2, 1.22, 29.14], [-4.75, 6.7, 39.55], [-2.06, 5.8, 39.34], [-2.96, 7.6, 37.43], [-3.86, 4.91, 37.43], [-4.75, 6.71, 35.34], [-2.06, 5.81, 35.32], [-2.91, 7.57, 33.29], [-3.85, 4.92, 33.28], [-4.73, 6.77, 31.19], [-2.08, 5.76, 31.2], [-2.61, 7.53, 29.16], [-4.08, 4.81, 29.29], [-1.16, 8.5, 39.55], [-7.44, 7.6, 39.34], [-8.33, 0.43, 37.43], [-0.27, 6.71, 37.43], [-1.16, 8.5, 35.34], [-7.44, 7.6, 35.32], [-8.34, 0.43, 33.21], [-0.28, 6.69, 33.24], [-0.97, 8.45, 31.07], [-7.41, 7.55, 31.26], [-7.17, 8.47, 28.74], [-0.19, 6.6, 28.31], [-8.33, 4.91, 39.55], [-5.64, 4.01, 39.34], [-6.54, 5.81, 37.43], [-7.44, 3.12, 37.43], [-8.33, 4.91, 35.34], [-5.65, 4.02, 35.32], [-6.57, 5.82, 33.3], [-7.49, 3.11, 33.22], [-8.47, 4.86, 31.05], [-5.73, 4.11, 31.39], [-6.7, 5.85, 29.21], [-6.43, 3.32, 29.01]], "relaxed_positions_A": [[-2.24, 4.48, 6.53], [-4.51, 4.48, 7.71], [-6.72, 6.55, 7.53], [-8.93, 4.48, 7.71], [-6.72, 2.42, 7.53], [-8.96, 6.72, 9.23], [-8.96, 2.24, 9.23], [-6.72, 2.25, 10.79], [-0.0, 4.48, 10.81], [-2.24, 2.24, 10.79], [-8.96, 0.0, 10.81], [-2.24, 4.48, 12.38], [-6.72, 4.48, 12.38], [-4.48, 4.48, 13.96], [-2.24, 2.24, 13.96], [0.0, 4.48, 13.96], [-6.72, 2.24, 13.96], [0.0, 6.72, 15.55], [0.0, 2.24, 15.55], [-2.24, 6.72, 17.13], [0.0, 4.48, 17.13], [-2.24, 2.24, 17.13], [0.0, 0.0, 17.13], [-2.24, 4.48, 18.72], [-6.72, 4.48, 18.72], [-4.48, 4.48, 20.3], [-2.24, 2.24, 20.3], [0.0, 4.48, 20.3], [-6.72, 2.24, 20.3], [0.0, 6.72, 21.89], [0.0, 2.24, 21.89], [-2.23, 6.73, 23.47], [-0.01, 4.48, 23.48], [-2.22, 2.24, 23.48], [-8.96, 0.0, 23.47], [-2.21, 4.49, 25.03], [-6.76, 4.45, 25.01], [-0.08, 8.94, 26.86], [-2.15, 2.3, 26.67], [-8.9, 4.42, 26.93], [-6.7, 2.21, 26.62], [-8.7, 2.03, 28.49], [-6.72, 8.96, 6.53], [-0.03, 0.0, 7.71], [-2.24, 2.06, 7.53], [-4.45, 0.0, 7.71], [-2.24, 6.9, 7.53], [-4.48, 2.24, 9.23], [-4.48, 6.72, 9.23], [-2.24, 6.73, 10.79], [-4.48, 0.0, 10.81], [-6.72, 6.72, 10.79], [-4.48, 4.48, 10.81], [-6.72, 0.0, 12.38], [-2.24, 0.0, 12.38], [0.0, 0.0, 13.96], [-6.72, 6.72, 13.96], [-4.48, 0.0, 13.96], [-2.24, 6.72, 13.96], [-4.48, 2.24, 15.55], [-4.48, 6.72, 15.55], [-6.72, 2.24, 17.13], [-4.48, 0.0, 17.13], [-6.72, 6.72, 17.13], [-4.48, 4.48, 17.13], [-6.72, 0.0, 18.72], [-2.24, 0.0, 18.72], [0.0, 0.0, 20.3], [-6.72, 6.72, 20.3], [-4.48, 0.0, 20.3], [-2.24, 6.72, 20.3], [-4.48, 2.24, 21.89], [-4.48, 6.72, 21.89], [-6.74, 2.24, 23.47], [-4.48, 8.96, 23.47], [-6.73, 6.72, 23.46], [-4.48, 4.48, 23.47], [-6.76, 0.02, 25.03], [-2.2, 0.01, 25.02], [-4.52, 4.48, 26.59], [-6.95, 6.72, 26.56], [-4.42, 0.15, 26.56], [-2.24, 6.7, 26.6], [-4.66, 6.86, 27.8], [-6.54, 1.33, 39.59], [-3.85, 0.43, 39.38], [-4.75, 2.22, 37.47], [-5.66, 8.5, 37.47], [-6.55, 1.33, 35.38], [-3.86, 0.43, 35.36], [-4.8, 2.23, 33.31], [-5.67, 8.5, 33.3], [-6.58, 1.36, 31.06], [-3.74, 0.42, 31.59], [-4.4, 2.35, 27.97], [-4.72, 0.16, 29.31], [-2.96, 3.12, 39.59], [-0.27, 2.22, 39.38], [-1.17, 4.02, 37.47], [-2.07, 1.33, 37.47], [-2.96, 3.12, 35.38], [-0.27, 2.23, 35.36], [-1.16, 4.01, 33.3], [-1.98, 1.34, 33.32], [-3.04, 3.08, 31.22], [-0.32, 2.2, 31.18], [-1.55, 4.02, 29.0], [-2.25, 1.24, 29.19], [-4.75, 6.71, 39.59], [-2.06, 5.81, 39.38], [-2.96, 7.6, 37.47], [-3.86, 4.91, 37.47], [-4.75, 6.71, 35.38], [-2.07, 5.81, 35.36], [-2.89, 7.56, 33.32], [-3.86, 4.93, 33.33], [-4.74, 6.77, 31.21], [-2.08, 5.78, 31.27], [-2.56, 7.47, 29.22], [-4.12, 4.78, 29.35], [-1.17, 8.5, 39.59], [-7.44, 7.6, 39.38], [-8.34, 0.43, 37.47], [-0.28, 6.71, 37.47], [-1.17, 8.5, 35.38], [-7.44, 7.6, 35.36], [-8.33, 0.42, 33.23], [-0.28, 6.69, 33.29], [-0.97, 8.46, 31.06], [-7.43, 7.54, 31.25], [-7.12, 8.47, 28.73], [-0.18, 6.61, 28.27], [-8.34, 4.91, 39.59], [-5.65, 4.01, 39.38], [-6.55, 5.81, 37.47], [-7.45, 3.12, 37.47], [-8.34, 4.92, 35.38], [-5.65, 4.02, 35.36], [-6.61, 5.84, 33.32], [-7.49, 3.11, 33.25], [-8.49, 4.85, 31.05], [-5.73, 4.12, 31.46], [-6.69, 5.86, 29.25], [-6.46, 3.34, 29.07]], "largest_force_eV_per_A": 0.027}, "notes_on_the_results": {"warnings": ["ScPtSb's bare levels, and so the dipole, are those of its partly filled plane, and may be far from a real surface's. So may the line-up, where the crystals hardly bond.", "The Fermi level has reached r²SCAN's own valence band, whose carriers hold it back, so the barriers are less sure. The edges are read just behind the relaxed atoms.", "A negative barrier's size isn't reliable, since the edges were corrected after the charge had settled, and the k-mesh misses the band's extremum. It means that there is little or no barrier, and that the other is about the gap.", "The joined cell has rearranged, moving an atom of Rh in ThRh₃ by 1.6 Å, and another search could end elsewhere.", "Alone, the slab of ThRh₃ has rearranged, moving an atom of Rh by 2.8 Å. Its bare levels are that slab's, and the work is measured against it.", "The joined cell is the search's own, and wasn't started again from the lower bare film, so it may not be the lowest. A lower one would have a higher work, and could have another line-up and dipole.", "The comparison with measurements had each search's own bare slabs and joined cell, so it doesn't test a work that is found this way."]}, "run_times": ["structure search with the learned potential PET-MAD and D3 (144 atoms): 334 s on 16 vCPUs (AMD EPYC).", "r²SCAN+rVV10 potentials and edges of a bulk crystal in our DFT code (3 atoms): 5 s on 16 vCPUs (AMD EPYC).", "HSE06 band edges of a bulk crystal in our DFT code (3 atoms): 10 s on 16 vCPUs (AMD EPYC).", "r²SCAN+rVV10 relaxation of a slab in our DFT code, 3 runs (60 to 144 atoms): 63 to 522 s each on 16 vCPUs (AMD EPYC, Intel Xeon).", "r²SCAN+rVV10 single point of a slab in our DFT code (144 atoms): 343 s on 60 vCPUs (Intel Xeon).", "r²SCAN+rVV10 single point of a slab in our DFT code, 2 runs (60 to 84 atoms): 76 to 165 s each on 16 vCPUs (AMD EPYC).", "r²SCAN+rVV10 relaxation of the film that starts from the table's slab in our DFT code (60 atoms): 107 s on 16 vCPUs (Intel Xeon).", "r²SCAN+rVV10 single point of the film that starts from the table's slab in our DFT code (60 atoms): 150 s on 16 vCPUs (Intel Xeon).", "HSE06 band edges of ScPtSb, at listed points and over the zone, in our DFT code (3 atoms): 11 s on 16 vCPUs (Intel Xeon)."]}